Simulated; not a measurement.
{"subject": "Segregation of Zn to the Σ7 (21-30)[0001] symmetric tilt boundary of Ru (hcp)", "series": ["Guests at the Σ7 (21-30)[0001] symmetric tilt boundary of Ru (hcp), in which the guest changes", "Zn at the grain boundaries of Ru (hcp), in which the boundary changes", "Zn at the Σ7 (21-30)[0001] symmetric tilt boundary of hcp metals, in which the host changes"], "method": "Plane-wave PAW r²SCAN, at a cutoff of 450 eV, with no spin–orbit coupling, zero-point energy or entropy. The periodic cell has 108 sites and one guest for every 0.61 nm² of the boundary, 8.3 Å from its images. Its size is fixed, and its second boundary, whose atoms are held, is 12.2 Å away. The learned potential PET-MAD proposed forms at the boundary from 31 starts. r²SCAN relaxed 6 of those forms, mostly the likeliest to be lowest. The perfect crystal, in a cell of 96 sites, was searched likewise. The starts had the guest both on sites and in holes, and an atom that it replaces goes to the perfect crystal. A guest beside a vacancy wasn't tried, and a large one may lie lower there. Relaxations ran to 0.015 eV/Å, looser than the program's default, on 6 k-points with a Gaussian smearing of 0.25 eV. Each energy is a single point on 39 k-points, at a smearing of 0.15 eV, with a search for lower electronic states, extrapolated to no smearing. In those the program solves a few k-points and interpolates to the rest, which isn't its default, and the search's trials take a coarser mesh. The other cells' meshes are about as dense. The other methods are such single points on r²SCAN's lowest structures, scaled to their own volume of Ru: PBEsol (360 eV, lengths × 0.9954) and RPBE (360 eV, lengths × 1.0116). Neighbours are an element's atoms up to 1.25 times as far as its nearest. A segregation energy is a form's energy less that of the guest's lowest form in the perfect crystal, so a negative one means that the boundary binds it. Whether the guest would dissolve or precipitate isn't tested.", "known_errors": "In our tests on 14 cases in metals, twice the area moved the lowest segregation energy by 0.04 eV on average (6% of the mean size, and at most 0.20 eV), and the change in the work of separation by 0.05 eV on average (5% of the mean size, and at most 0.39 eV). Harder searches on other potentials found a form over 0.05 eV lower, in the bulk or at the boundary, in none of 40 random cases, and on the faces in 1 of 40.", "lab_check": "This sort missed its lab check, of segregation energies in metals. Differences between guests' enthalpies in one metal were off by 0.43 eV, or 139% of their measured size. The median of three of our higher-energy boundaries stood for a polycrystal. Ours is the lowest site's energy at 0 K, while a measurement is made hot, and averages over many sites.", "clean_boundary": {"method": "r²SCAN", "crystal": "hcp", "sigma": 7, "disorientation_deg": 21.79, "energy_J_m2": 1.841, "excess_volume_A": 0.29, "work_of_separation_J_m2": 5.22, "roomiest_hole_radius_A": 2.02, "roomiest_hole_radius_in_the_bulk_A": 1.89, "repeat_in_coincidence_cells": 1, "found_by": "A search of 1,330 trials on interatomic potentials, ranked by the learned PET-MAD, varied the grains' slide, the boundary's number of atoms and its repeat, at the crystal's composition. r²SCAN relaxed the lowest candidates, and this is the lowest of those that ended soundly, or the simplest that ties with it."}, "in_the_perfect_crystal": [{"form": "in place of Ru", "r²SCAN": {"site_without_the_guest": {"neighbours": "12 Ru at a mean 2.67 Å", "Voronoi_volume_A3": 13.5}, "guest_to_neighbours_A": {"Ru": [2.67, 2.67, 2.67, 2.67, 2.67, 2.67, 2.72, 2.72, 2.72, 2.72, 2.72, 2.72]}, "guest_Voronoi_volume_A3": 13.8, "largest_move_of_the_host_A": 0.03, "guest_Bader_charge_e": 0.32}}], "at_the_boundary": [{"form": "in place of Ru, 1.0 Å from the plane (the roomiest site)", "such_places_per_nm2": 3.28, "r²SCAN": {"site_without_the_guest": {"neighbours": "13 Ru at a mean 2.87 Å", "Voronoi_volume_A3": 16.5}, "guest_off_that_site_A": 0.32, "guest_to_neighbours_A": {"Ru": [2.67, 2.72, 2.75, 2.83, 2.83, 2.89, 2.89, 2.92, 2.92, 2.99, 2.99, 3.22, 3.31]}, "guest_Voronoi_volume_A3": 17.0, "largest_move_of_the_host_A": 0.11, "guest_Bader_charge_e": 0.39}}, {"form": "in place of Ru, 0.6 Å from the plane", "such_places_per_nm2": 3.28, "r²SCAN": {"site_without_the_guest": {"neighbours": "9 Ru at a mean 2.61 Å", "Voronoi_volume_A3": 14.0}, "guest_to_neighbours_A": {"Ru": [2.4, 2.46, 2.54, 2.6, 2.6, 2.62, 2.64, 2.64, 2.76]}, "guest_Voronoi_volume_A3": 13.9, "largest_move_of_the_host_A": 0.11, "guest_Bader_charge_e": 0.25}}, {"form": "in place of Ru, 1.8 Å from the plane (the tightest site)", "such_places_per_nm2": 3.28, "r²SCAN": {"site_without_the_guest": {"neighbours": "11 Ru at a mean 2.64 Å", "Voronoi_volume_A3": 13.3}, "guest_to_neighbours_A": {"Ru": [2.4, 2.5, 2.56, 2.6, 2.6, 2.65, 2.7, 2.7, 2.86, 2.89, 2.89]}, "guest_Voronoi_volume_A3": 13.7, "largest_move_of_the_host_A": 0.16, "guest_Bader_charge_e": 0.29}}, {"form": "in place of Ru, 0.6 Å from the plane", "such_places_per_nm2": 3.28, "r²SCAN": {"site_without_the_guest": {"neighbours": "11 Ru at a mean 2.63 Å", "Voronoi_volume_A3": 13.4}, "guest_to_neighbours_A": {"Ru": [2.53, 2.57, 2.61, 2.67, 2.68, 2.68, 2.68, 2.68, 2.69, 2.69, 2.69]}, "guest_Voronoi_volume_A3": 13.6, "largest_move_of_the_host_A": 0.09, "guest_Bader_charge_e": 0.27}}, {"form": "in place of Ru, 2.7 Å from the plane", "such_places_per_nm2": 3.28, "r²SCAN": {"site_without_the_guest": {"neighbours": "11 Ru at a mean 2.69 Å", "Voronoi_volume_A3": 14.5}, "guest_to_neighbours_A": {"Ru": [2.65, 2.68, 2.7, 2.7, 2.72, 2.72, 2.74, 2.74, 2.75, 2.87, 2.9]}, "guest_Voronoi_volume_A3": 15.3, "largest_move_of_the_host_A": 0.11, "guest_Bader_charge_e": 0.35}}, {"form": "in place of Ru, 1.1 Å from the plane", "such_places_per_nm2": 3.28, "r²SCAN": {"site_without_the_guest": {"neighbours": "9 Ru at a mean 2.69 Å", "Voronoi_volume_A3": 15.2}, "guest_to_neighbours_A": {"Ru": [2.5, 2.6, 2.6, 2.69, 2.7, 2.78, 2.78, 2.94, 2.99, 2.99, 3.07]}, "guest_Voronoi_volume_A3": 15.5, "largest_move_of_the_host_A": 0.15, "guest_Bader_charge_e": 0.29}}], "cohesion": {"method": "The cell is parted at the weakest cut that was found for the clean boundary (others may be as weak) by 13 Å of vacuum, with a dipole correction, and relaxed. The change in the work of separation is the guest's energy on the faces less that in its lowest form at the boundary (Rice and Wang's measure), so a positive one strengthens it and a negative one embrittles it. This is ideal brittle parting, with no plasticity, and it matters only as far as the guest gathers there. r²SCAN relaxed 4 of the potential's forms on the faces. Some places that would also draw an added Ru atom out of the perfect crystal aren't counted for an added guest.", "lab_check": "This sort passed its lab check, of the sign of a guest's effect on cohesion in metals. Most of those measurements are loose, and the size of the change is unchecked.", "doubts": ["Some of these results are doubtful; see the notes after them."], "with_the_guest_in_its_lowest_form_on_or_just_under_either_face": {"form": "in place of Ru, 0.2 Å beneath the outermost plane of a face", "r²SCAN": {"site_without_the_guest": {"neighbours": "7 Ru at a mean 2.63 Å"}, "guest_to_neighbours_A": {"Ru": [2.63, 2.63, 2.67, 2.67, 2.68, 2.71, 2.73]}, "largest_move_of_the_host_A": 0.07, "guest_Bader_charge_e": 0.23, "change_in_work_function_eV": 0.0, "segregation_energy_eV": -1.8}, "change_in_work_of_separation_eV_per_guest": {"r²SCAN": -0.88, "PBEsol": -1.2, "RPBE": -0.97}, "at_this_coverage": {"r²SCAN": {"J_m2": -0.23, "percent_of_the_clean_work": -4.4}}, "agreement": "The methods agree on the sign. In r²SCAN, PBEsol and RPBE it lowers the work of separation of the boundary. They span 0.32 eV, or 27% of the largest."}, "with_the_guest_left_where_that_cut_finds_it": {"form": "in place of Ru, 0.7 Å beneath the outermost plane of a face, though open to the vacuum", "r²SCAN": {"site_without_the_guest": {"neighbours": "8 Ru at a mean 2.63 Å"}, "guest_to_neighbours_A": {"Ru": [2.65, 2.65, 2.66, 2.67, 2.68, 2.68, 2.79, 2.82]}, "largest_move_of_the_host_A": 0.05, "guest_Bader_charge_e": 0.27, "change_in_work_function_eV": -0.04, "segregation_energy_eV": -1.49}, "change_in_work_of_separation_eV_per_guest": {"r²SCAN": -0.57, "PBEsol": -0.6, "RPBE": -0.51}, "at_this_coverage": {"r²SCAN": {"J_m2": -0.15, "percent_of_the_clean_work": -2.9}}, "agreement": "The methods agree on the sign. In r²SCAN, PBEsol and RPBE it lowers the work of this parting, which isn't the easiest. They span 0.09 eV, or 15% of the largest."}, "notes_on_the_results": {"doubts": ["In r²SCAN, PBEsol and RPBE, on the faces, the cell without the guest is magnetic, which may be an artefact."]}}, "structure": {"about": "The lowest form at the boundary, relaxed in r²SCAN, in Å, from the guest outwards. The boundary is normal to z.", "cell": [[4.262, 7.154, 0.0], [-4.262, 7.154, 0.0], [0.0, 0.0, 24.483]], "atoms": "Zn 0.00 0.00 0.00; Ru 0.00 -2.67 -0.12; Ru 0.00 2.34 1.39; Ru 0.00 2.25 -1.58; Ru 2.15 0.83 1.65; Ru -2.15 0.83 1.65; Ru -2.15 0.72 -1.79; Ru 2.15 0.72 -1.79; Ru -2.15 -1.65 1.09; Ru 2.15 -1.65 1.09; Ru 2.14 -1.63 -1.31; Ru -2.15 -1.63 -1.31; Ru 0.00 0.29 3.20; Ru 0.00 -2.23 2.45; Ru 0.00 0.21 -3.41; Ru 0.00 -2.31 -2.65; Ru -2.11 2.85 -0.11; Ru 2.12 2.85 -0.11; Ru -2.14 -1.21 3.60; Ru 2.14 -1.21 3.60; Ru 0.00 4.45 -0.14; Ru -2.13 -1.30 -3.84; Ru 2.13 -1.30 -3.84; Ru 2.13 3.38 2.61; Ru -2.13 3.38 2.61; Ru -2.14 3.29 -2.80; Ru 2.14 3.29 -2.80; Ru 0.00 2.86 4.08; Ru 0.00 -4.80 1.36; Ru -2.14 1.33 4.34; Ru 2.14 1.33 4.34; Ru 0.00 2.78 -4.27; Ru 0.00 -4.93 -1.51; Ru -2.13 1.26 -4.55; Ru 2.13 1.26 -4.55; Ru 0.00 -1.72 5.06; Ru 0.00 4.91 2.43; Ru 0.00 4.83 -2.67; Ru 0.00 -1.82 -5.27; Ru 0.00 0.82 5.81; Ru 0.00 -4.28 4.07; Ru 0.00 0.73 -6.03; Ru 0.00 -4.36 -4.27; Ru -2.13 -3.26 5.30; Ru 2.13 -3.26 5.30; Ru -2.13 -0.71 6.23; Ru 2.14 -0.71 6.23; Ru 2.13 -3.35 -5.50; Ru -2.13 -3.35 -5.50; Ru -2.13 -0.80 -6.43; Ru 2.13 -0.80 -6.43; Ru 0.00 7.03 0.29; Ru 0.00 5.43 5.05; Ru 0.00 5.34 -5.28; Ru -2.13 1.84 6.98; Ru 2.13 1.84 6.98; Ru 0.00 -6.84 3.14; Ru 0.00 3.37 6.75; Ru 0.00 3.27 -6.96; Ru -2.13 1.74 -7.21; Ru 2.13 1.74 -7.21; Ru 0.00 -6.94 -3.40; Ru 0.00 -3.79 6.75; Ru 0.00 -1.24 7.71; Ru 0.00 -3.88 -6.96; Ru 0.00 -1.31 -7.91; Ru 0.00 1.32 8.41; Ru 0.00 -6.34 5.82; Ru -2.13 -2.76 7.98; Ru 2.13 -2.76 7.98; Ru 0.00 1.22 -8.66; Ru 0.00 -6.43 -6.02; Ru -2.13 -2.85 -8.17; Ru 2.13 -2.85 -8.17; Ru 2.13 -0.19 8.86; Ru -2.13 -0.19 8.86; Ru -2.13 -0.30 -9.11; Ru 2.13 -0.30 -9.11; Ru 0.00 5.92 7.71; Ru 0.00 5.85 -7.91; Ru 0.00 -3.25 9.46; Ru -2.13 2.33 9.57; Ru 2.13 2.33 9.57; Ru 0.00 -3.36 -9.64; Ru 0.00 -5.83 8.41; Ru 0.00 3.91 9.46; Ru -2.13 2.24 -9.81; Ru 2.13 2.24 -9.81; Ru 0.00 3.79 -9.64; Ru 0.00 -5.94 -8.66; Ru 0.00 -0.70 10.49; Ru 0.00 -0.85 -10.60; Ru 0.00 1.66 10.94; Ru -2.13 -2.16 10.74; Ru 2.13 -2.16 10.74; Ru 0.00 1.69 -11.17; Ru -2.13 -2.33 -10.87; Ru 2.13 -2.33 -10.87; Ru -2.13 0.14 -11.95; Ru 2.13 0.13 -11.95; Ru 0.00 -5.49 10.94; Ru 0.00 6.45 10.49; Ru 0.00 6.31 -10.60; Ru 0.00 -5.46 -11.17; Ru 0.00 -2.84 12.14; Ru -2.13 2.72 12.10; Ru 2.13 2.72 12.10; Ru 0.00 4.32 12.14"}, "run_times": ["relaxations with the learned potential PET-MAD, which propose the guest's sites, 3 runs (96 to 108 atoms): 66 to 134 s each on 16 vCPUs (AMD EPYC, Intel Xeon).", "r²SCAN relaxation, 11 runs (96 to 108 atoms): 79 to 467 s each on 8 vCPUs (AMD EPYC, Intel Xeon).", "r²SCAN single point, with a search for lower electronic states, in the DFT code, 2 runs (96 atoms): 659 to 870 s each on 8 vCPUs (AMD EPYC).", "PBEsol stresses of the perfect crystal, for its lattice, in the DFT code (2 atoms): 13 s on 16 vCPUs (AMD EPYC).", "PBEsol single point, with a search for lower electronic states, in the DFT code, 4 runs (96 to 108 atoms): 295 to 656 s each on 8 vCPUs (AMD EPYC).", "RPBE stresses of the perfect crystal, for its lattice, in the DFT code (2 atoms): 13 s on 16 vCPUs (AMD EPYC).", "RPBE single point, with a search for lower electronic states, in the DFT code, 4 runs (96 to 108 atoms): 255 to 798 s each on 8 vCPUs (AMD EPYC).", "r²SCAN single point, with a search for lower electronic states, in the DFT code, 5 runs (108 atoms): 38 to 138 s each on one H200.", "r²SCAN single point, with a search for lower electronic states, in the DFT code, 6 runs (108 atoms): 688 to 965 s each on 16 vCPUs (AMD EPYC, Intel Xeon).", "r²SCAN relaxation, in which at least one calculation stopped for want of memory: 272 s on 8 vCPUs (AMD EPYC).", "r²SCAN relaxation, 5 runs (108 atoms): 410 to 997 s each on 16 vCPUs (AMD EPYC).", "r²SCAN relaxation (108 atoms): 22 s on one H200.", "PBEsol single point, with a search for lower electronic states, in the DFT code, 3 runs (108 atoms): 37 to 59 s each on one H200.", "RPBE single point, with a search for lower electronic states, in the DFT code, 2 runs (108 atoms): 52 s each on one H100.", "RPBE single point, with a search for lower electronic states, in the DFT code (108 atoms): 53 s on one H200."]}